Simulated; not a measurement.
{"series": "Paramagnetic defects on a site of In in zinc-blende InP, at the charge 0", "what_changes": "what is there (a small v is a vacancy)", "about": "These values are gathered from the members' own records, and the series may have further members that aren't given here. A pair of members is compared in the methods that have both. The methods disagree on it if two put it in opposite orders, each by more than any stated margin, and it's otherwise too close to tell if one is within that margin. Signs are counted likewise. A percentage is null where the mean size is within the margin. Agreement between methods doesn't show that they're right.", "quantities": [{"quantity": "the principal hyperfine coupling of ¹¹⁵In, for the shell and along the axis where it's largest in HSE06, in MHz", "methods_and_checks": ["These are calculated by DFT in VASP, in HSE06, a dielectric-dependent PBE0, r²SCAN and PBEsol, all at HSE06's static structure, with no spin–orbit coupling. Even in the hybrids, a small isotropic part can be off by tens of per cent or more for that reason, as each record's tests on radicals show. Each cell has one k-point. For the same spin density a coupling goes as 1/S. Against measured couplings, HSE06's median error in size was 7% for nuclei other than transition-metal guests' own, which passed our check, and 39% for those, which missed it: d³ and d⁵ ions were too small, and the d⁷ and d⁸ ions of Co, Ni and Cu too large."], "members": [{"member": "Ag_In, S = 1", "note": "In PBEsol this coupling differs between the one k-point and a mesh by 11% of the larger.", "HSE06": -39.9, "DD-PBE0": -30.1, "PBEsol": -14.7}, {"member": "Au_In, S = 1", "note": "another state is close. In PBEsol this coupling differs between the one k-point and a mesh by 52% of the larger."}, {"member": "Cr_In, S = 3/2", "note": "In PBEsol this coupling differs between the one k-point and a mesh by 10% of the larger.", "HSE06": 68.5, "DD-PBE0": 81.9, "r²SCAN": 88.3, "PBEsol": 102.0}, {"member": "Cu_In, S = 1", "note": "its one k-point may be rough; the PAW file's error in its metal's a is large; its spin is spread widely", "HSE06": -36.4, "DD-PBE0": -25.8, "r²SCAN": -24.1, "PBEsol": -9.68}, {"member": "Ir_In, S = 1", "note": "another state is close; the PAW file's error in its metal's a is large. In PBEsol this coupling differs between the one k-point and a mesh by 17% of the larger.", "HSE06": 135.0, "r²SCAN": 150.0, "PBEsol": 156.0}, {"member": "Mn_In, S = 2", "HSE06": 37.2, "DD-PBE0": 36.6, "r²SCAN": 38.1, "PBEsol": 37.2}, {"member": "Nb_In, S = 1", "note": "the PAW file's error in its metal's a is large", "HSE06": 113.0, "DD-PBE0": 127.0, "r²SCAN": 133.0, "PBEsol": 144.0}, {"member": "Os_In, S = 1/2", "note": "the PAW file's error in its metal's a is large. In PBEsol this coupling differs between the one k-point and a mesh by 18% of the larger.", "HSE06": 426.0, "DD-PBE0": 450.0, "r²SCAN": 463.0, "PBEsol": 453.0}, {"member": "Pd_In, S = 3/2", "note": "another state is close", "HSE06": 15.8, "r²SCAN": 18.9, "PBEsol": 27.3}, {"member": "Pt_In, S = 3/2", "note": "another state is close; the PAW file's error in its metal's a is large", "HSE06": 36.2, "DD-PBE0": 40.4, "r²SCAN": 40.5, "PBEsol": 46.0}, {"member": "Rh_In, S = 1", "note": "another state is close. In PBEsol this coupling differs between the one k-point and a mesh by 13% of the larger.", "HSE06": 99.8, "DD-PBE0": 110.0, "r²SCAN": 113.0, "PBEsol": 122.0}, {"member": "Ru_In, S = 1/2", "note": "In PBEsol this coupling differs between the one k-point and a mesh by 16% of the larger.", "HSE06": 315.0, "DD-PBE0": 344.0, "r²SCAN": 358.0, "PBEsol": 367.0}, {"member": "Ta_In, S = 1", "note": "the PAW file's error in its metal's a is large", "HSE06": 153.0, "DD-PBE0": 168.0, "PBEsol": 183.0}, {"member": "Ti_In, S = 1/2", "note": "the PAW file's error in its metal's a is large", "HSE06": 93.5, "DD-PBE0": 127.0, "PBEsol": 175.0}, {"member": "V_In, S = 1", "HSE06": 43.6, "DD-PBE0": 56.1, "r²SCAN": 62.5, "PBEsol": 74.8}, {"member": "v_In, S = 1/2", "note": "perhaps not the lowest state", "HSE06": 3999.0, "DD-PBE0": 3709.0, "r²SCAN": 3943.0, "PBEsol": 3273.0}]}, {"quantity": "the principal hyperfine coupling of ³¹P, for the shell and along the axis where it's largest in HSE06, in MHz", "methods_and_checks": ["These are calculated by DFT in VASP, in HSE06, a dielectric-dependent PBE0, r²SCAN and PBEsol, all at HSE06's static structure, with no spin–orbit coupling. Even in the hybrids, a small isotropic part can be off by tens of per cent or more for that reason, as each record's tests on radicals show. Each cell has one k-point. For the same spin density a coupling goes as 1/S. Against measured couplings, HSE06's median error in size was 7% for nuclei other than transition-metal guests' own, which passed our check, and 39% for those, which missed it: d³ and d⁵ ions were too small, and the d⁷ and d⁸ ions of Co, Ni and Cu too large."], "members": [{"member": "Ag_In, S = 1", "note": "In PBEsol this coupling differs between the one k-point and a mesh by 20% of the larger.", "HSE06": 196.0, "DD-PBE0": 158.0, "r²SCAN": 181.0, "PBEsol": 131.0}, {"member": "Au_In, S = 1", "note": "another state is close. In PBEsol this coupling differs between the one k-point and a mesh by 16% of the larger."}, {"member": "Cr_In, S = 3/2", "HSE06": -88.9, "DD-PBE0": -68.4, "r²SCAN": -74.2, "PBEsol": -58.6}, {"member": "Cu_In, S = 1", "note": "its one k-point may be rough; the PAW file's error in its metal's a is large; its spin is spread widely. In PBEsol this coupling differs between the one k-point and a mesh by 23% of the larger.", "HSE06": 177.0, "DD-PBE0": 139.0, "r²SCAN": 154.0, "PBEsol": 113.0}, {"member": "Ir_In, S = 1", "note": "another state is close; the PAW file's error in its metal's a is large. In PBEsol this coupling differs between the one k-point and a mesh by 11% of the larger.", "HSE06": 176.0, "DD-PBE0": 167.0, "r²SCAN": 176.0, "PBEsol": 160.0}, {"member": "Mn_In, S = 2", "note": "In PBEsol this coupling differs between the one k-point and a mesh by 53% of the larger.", "HSE06": -37.9, "DD-PBE0": -27.3, "PBEsol": -20.6}, {"member": "Nb_In, S = 1", "note": "the PAW file's error in its metal's a is large", "HSE06": -57.0, "DD-PBE0": -48.8, "r²SCAN": -48.3, "PBEsol": -44.1}, {"member": "Os_In, S = 1/2", "note": "the PAW file's error in its metal's a is large. In PBEsol this coupling differs between the one k-point and a mesh by 22% of the larger.", "HSE06": 219.0, "DD-PBE0": 207.0, "r²SCAN": 220.0, "PBEsol": 195.0}, {"member": "Pd_In, S = 3/2", "note": "another state is close", "HSE06": 162.0, "DD-PBE0": 143.0, "r²SCAN": 161.0, "PBEsol": 130.0}, {"member": "Pt_In, S = 3/2", "note": "another state is close; the PAW file's error in its metal's a is large", "HSE06": 138.0, "DD-PBE0": 124.0, "r²SCAN": 139.0, "PBEsol": 116.0}, {"member": "Rh_In, S = 1", "note": "another state is close", "HSE06": 221.0, "DD-PBE0": 206.0, "r²SCAN": 221.0}, {"member": "Ru_In, S = 1/2", "note": "In PBEsol this coupling differs between the one k-point and a mesh by 12% of the larger.", "HSE06": 306.0, "DD-PBE0": 288.0, "r²SCAN": 303.0, "PBEsol": 267.0}, {"member": "Ta_In, S = 1", "note": "the PAW file's error in its metal's a is large", "HSE06": -56.5, "DD-PBE0": -47.0, "r²SCAN": -47.0, "PBEsol": -40.8}, {"member": "Ti_In, S = 1/2", "note": "the PAW file's error in its metal's a is large", "HSE06": -58.8, "DD-PBE0": -52.7, "r²SCAN": -62.0, "PBEsol": -52.1}, {"member": "V_In, S = 1", "HSE06": -70.6, "DD-PBE0": -61.9, "r²SCAN": -68.2, "PBEsol": -60.8}, {"member": "v_In, S = 1/2", "note": "perhaps not the lowest state", "HSE06": 205.0, "DD-PBE0": 199.0, "r²SCAN": 205.0, "PBEsol": 188.0}]}]}